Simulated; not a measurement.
{"property": "local vibrational modes of a defect", "host": "polar orthorhombic HfO₂", "formula": "HfO2", "defect": "an interstitial H paired with an interstitial O", "symbol": "H_i–O_i", "charge": "+1", "space_group_of_the_host": "Pca2_1", "series": ["Local modes of an interstitial H paired with another defect, in polar orthorhombic HfO₂", "Local modes of H_i–O_i in polar orthorhombic HfO₂, by charge", "Local modes of H_i–O_i(+1) across hosts"], "method": "Every value is calculated by DFT, and not measured, in the plane-wave PAW program VASP 6.6.1, and is in the meta-GGA r²SCAN unless it's under another method's name. The cell has 96 sites, on the lattice of r²SCAN in our DFT code, with one mean-value k-point, a cutoff of 500 eV and the PAW files H_GW, Hf_sv_GW and O_GW_new. Its charge has a uniform background, and its forces no correction for that. Each run began with a rough one in PBEsol, from neutral atoms, whose mismatch in charge can set off a BRMIX warning there. The form and spin that it starts from were the lowest at this charge in HSE06, in a search of many sites, shapes and spins in our DFT code, on an earlier build, in which this charge is stable for some Fermi levels. That leaves out states whose carrier spreads into the host's bands. Such a search misses a lower form in about 4% of cases. r²SCAN relaxed that start, and moved each light atom (H#2 and O#1) by ±0.02 Å along three axes. The other force constants began as the perfect supercell's in r²SCAN, with guessed springs for new bonds. Those that a local mode needs were then calculated, by further moves along it, until at least 95% of it lay along calculated moves. That analysis is by our own code. To compare methods, the screened hybrid HSE06 and the GGAs PBEsol and RPBE were each set to relax the defect in that cell, and to move it there along the highest of those modes, up to three (only the highest of a degenerate set), allowing for a small change in their shape. All keep that one lattice. Each method's own would change its values. A stretch's anharmonic levels solve Schrödinger's equation on r²SCAN's curve along that mode alone. That leaves out its coupling to bends, rotation and the neighbours' own motion, which matters most for H between two atoms or in a strong hydrogen bond. There is no dispersion term, spin–orbit coupling, temperature or zero-point expansion of the lattice.", "lab_check": "For modes of H, r²SCAN passed a check against 43 measured lines, mostly stretches, in Si, Ge, III–V and II–VI compounds and oxides. Taking the anharmonic fundamental where one is given, it was 3.3% off on average and 12% at worst, and its changes between defects in one host were 15% off, with the right sign in all 61 that were over 3%. Ten of those stretches have only a harmonic value, which was 5% too high on average. With the same anharmonic shifts, HSE06 was about 4% off (mostly too high), PBEsol 6% (mostly too low) and RPBE 3%. For modes of heavier atoms, r²SCAN passed a check against 45 measured lines in semiconductors, with none in an oxide. It found no mode for one. Its harmonic values of the rest were 2.0% off on average and 9% at worst, and its changes between defects in one host were 8% off, with the right sign in 269 of the 270 that were over 3%. HSE06 was about 2% off, and PBEsol and RPBE 3 to 4% too low. Over both H and heavier atoms, 45 isotope shifts were 4.6% off. Most of the measured lines were read in abstracts, reviews and tables, and no mode in a gap of the host's bands was among them.", "known_error": "In 95 defects in oxides, nitrides and other crystals with wide gaps, a cell of about twice this size changed local modes by 0.5% on average and 2.6% at most, but for one that relaxed otherwise. A 2×2×2 k-mesh changed those of about 120 defects by 0.2% on average and 3% at most. Harder PAW files at 950 eV changed 115 defects' modes by 0.5% on average and 7% at most. Moving every atom changed three defects' by at most 0.2%. A mode near a band's edge can count as local in one cell and not in another, and one can be missed if it's weakly localised, above all in a gap, or if it lies mostly on a displaced neighbour. Under 1,000 cm⁻¹ HSE06's values, which come from its forces, are now and then rough. ", "definitions": "A local mode here lies outside the perfect crystal's phonon bands (over 1% above their top, or in a gap and 2.5% clear of them), and has at least 30% of its kinetic energy on the light atoms and their neighbours. The defect's other atoms may have modes of their own, which are given apart, and only where they were calculated and lie over 2% above the bands. The point group is that of the atoms within about 3 Å of the defect, to 0.05 Å. Modes that it makes degenerate are given as one, at their mean, since the cell's shape and its k-points can split them, and can lower the point group too. Wavenumbers are harmonic unless they're called anharmonic, and are for each element's commonest isotope. Whether a mode shows in infrared absorption or Raman scattering isn't calculated. A light atom's force constants and own wavenumbers are with every other atom held, along its three principal axes, and aren't lines of a spectrum. Its quartiles are those of the wavenumbers among which its kinetic energy along that axis is shared once all atoms move. Inside the host's bands these are rough, since they rest mostly on the perfect crystal's force constants, and are no sharp lines. A small v is a vacancy.", "notes": ["In the search r²SCAN preferred a somewhat different structure, so in r²SCAN this one may be metastable."], "structure_in_r²SCAN": {"shape": "One H lies between the sites, with 1 O at 0.97 Å. One O lies 0.78 Å from a 3-fold site of O, with 1 O at 1.45 Å and 3 Hf at 2.09 to 2.73 Å. Those two atoms are 3.23 Å apart.", "point_group": "C1", "atoms_Å": {"O#1": "0.000 0.000 0.000", "H#2": "2.074 -0.530 2.413", "O#3": "1.370 -0.024 1.977", "O#4": "-0.098 0.455 -1.374", "Hf#5": "-0.929 1.871 0.014", "Hf#6": "1.853 -1.012 -0.100", "Hf#7": "2.134 1.917 2.492", "Hf#8": "-0.608 -0.952 2.482", "O#9": "3.162 -1.869 1.202"}, "largest_force_left_eV/Å": 0.01}, "electrons_in_r²SCAN": {"net_spin_μB": 0, "least_gap_within_one_spin_at_the_k_point_eV": 4.66, "energies_of_other_net_spins_above_it_unrelaxed_eV": {"2 μB": 3.97}}, "top_of_the_host's_phonon_bands_in_r²SCAN": "786 cm⁻¹, from the force constants of a perfect cell of 144 sites. Those lack the long-range field of the longest longitudinal optical waves, which may lie higher, or in a gap. Without that field a gap among the optical bands can also close, and a mode in it then isn't listed.", "local_modes": [{"r²SCAN_wavenumber_cm⁻¹": 3619, "degeneracy": 1, "lies": "360% above the host's phonon bands", "motion": "It mainly stretches O#3–H#2.", "shares_of_its_kinetic_energy": {"H#2": 0.94, "O#3": 0.06}, "moves_for_a_longest_of_1": {"H#2": "0.72 -0.53 0.45", "O#3": "-0.04 0.03 -0.03"}, "changes_of_bonds_with_those_moves": {"H#2–O#3": 1.06, "H#2–Hf#7": 0.49, "H#2–Hf#6": 0.4}, "isotopes_in_r²SCAN": [{"change": "D in place of H at H#2", "wavenumber_cm⁻¹": 2632, "shift_cm⁻¹": -987.0, "ratio_of_H's_to_D's": 1.375}, {"change": "¹⁸O in place of ¹⁶O at O#3", "wavenumber_cm⁻¹": 3608, "shift_cm⁻¹": -11.4}], "anharmonic_in_r²SCAN": {"fundamental_cm⁻¹": 3429, "change_from_the_harmonic_%": -5.3, "first_overtone_cm⁻¹": 6654, "fundamental_with_D_cm⁻¹": 2533, "ratio_of_H's_to_D's": 1.354, "change_in_O#3–H#2_in_Å_and_energy_in_eV": ["-0.252 2.938", "-0.126 0.501", "0.000 0.000", "0.126 0.271", "0.252 0.821", "0.378 1.408", "0.505 1.920"]}, "by_method_cm⁻¹": {"r²SCAN": 3619, "HSE06": 3701, "PBEsol": 3423, "RPBE": 3513, "r²SCAN on a shifted 2×2×2 k-mesh": 3623}, "methods'_range_as_%_of_their_mean": 7.8}, {"r²SCAN_wavenumber_cm⁻¹": 977, "degeneracy": 1, "lies": "24% above the host's phonon bands", "motion": "It mainly stretches O#4–O#1.", "shares_of_its_kinetic_energy": {"O#4": 0.52, "O#1": 0.46}, "moves_for_a_longest_of_1": {"O#1": "0.16 -0.36 0.85", "H#2": "0.32 0.50 0.00", "O#3": "-0.05 -0.04 -0.04", "O#4": "-0.05 0.09 -0.99"}, "changes_of_bonds_with_those_moves": {"H#2–Hf#7": -0.51, "H#2–Hf#6": 0.12, "O#1–O#4": 1.9, "O#1–Hf#5": 0.4, "O#1–Hf#6": -0.27, "O#1–Hf#8": -0.86}, "isotopes_in_r²SCAN": [{"change": "¹⁸O in place of ¹⁶O at O#1", "wavenumber_cm⁻¹": 951, "shift_cm⁻¹": -25.4}, {"change": "¹⁸O in place of ¹⁶O at O#4", "wavenumber_cm⁻¹": 948, "shift_cm⁻¹": -28.9}], "by_method_cm⁻¹": {"r²SCAN": 977, "HSE06": 1066, "PBEsol": 955, "RPBE": 937, "r²SCAN on a shifted 2×2×2 k-mesh": 978}, "methods'_range_as_%_of_their_mean": 13.1}, {"r²SCAN_wavenumber_cm⁻¹": 964, "degeneracy": 1, "lies": "23% above the host's phonon bands", "motion": "H#2 moves across its bond to O#3: a bend, or wag.", "shares_of_its_kinetic_energy": {"H#2": 0.9, "O#3": 0.06}, "moves_for_a_longest_of_1": {"H#2": "-0.55 -0.83 -0.08", "O#3": "0.04 0.05 0.00"}, "changes_of_bonds_with_those_moves": {"H#2–Hf#7": 0.85, "H#2–Hf#6": -0.28}, "isotopes_in_r²SCAN": [{"change": "D in place of H at H#2", "no_value": "It then mixes with other modes, or no longer counts as local."}, {"change": "¹⁸O in place of ¹⁶O at O#3", "wavenumber_cm⁻¹": 961, "shift_cm⁻¹": -2.9}], "by_method_cm⁻¹": {"r²SCAN": 964, "HSE06": 969, "PBEsol": 919, "RPBE": 941, "r²SCAN on a shifted 2×2×2 k-mesh": 951}, "methods'_range_as_%_of_their_mean": 5.3}, {"r²SCAN_wavenumber_cm⁻¹": 821, "degeneracy": 1, "lies": "4% above the host's phonon bands, but so near them that the longest longitudinal optical waves, which the cell lacks, may reach it", "motion": "H#2 moves across its bond to O#3: a bend, or wag.", "shares_of_its_kinetic_energy": {"H#2": 0.81, "O#3": 0.03}, "moves_for_a_longest_of_1": {"H#2": "-0.40 0.19 0.89"}, "changes_of_bonds_with_those_moves": {"H#2–Hf#7": -0.21, "H#2–Hf#6": 0.88}, "isotopes_in_r²SCAN": [{"change": "D in place of H at H#2", "no_value": "It then mixes with other modes, or no longer counts as local."}]}], "light_atoms_in_r²SCAN": [{"atom": "H#2", "neighbours_Å": {"O#3": 0.97, "Hf#7": 2.449, "Hf#6": 2.568}, "nearest_N_O_or_F_that_it_faces": "O#9, at 2.11 Å from it and 2.69 Å from O#3, with an angle of 117° at the H", "principal_axes": [{"axis": "-0.72 0.53 -0.45", "force_constant_eV/Å²": 45.8, "own_wavenumber_cm⁻¹": 3517, "quartiles_cm⁻¹": [3620, 3620, 3620]}, {"axis": "0.55 0.83 0.09", "force_constant_eV/Å²": 3.26, "own_wavenumber_cm⁻¹": 938, "quartiles_cm⁻¹": [960, 960, 960]}, {"axis": "-0.42 0.18 0.89", "force_constant_eV/Å²": 2.31, "own_wavenumber_cm⁻¹": 789, "quartiles_cm⁻¹": [820, 820, 820]}], "harmonic_zero_point_energy_saved_by_D_meV": 93}, {"atom": "O#1", "neighbours_Å": {"O#4": 1.45, "Hf#5": 2.089, "Hf#6": 2.113, "Hf#8": 2.727}, "principal_axes": [{"axis": "0.27 -0.47 0.84", "force_constant_eV/Å²": 31.3, "own_wavenumber_cm⁻¹": 729, "quartiles_cm⁻¹": [300, 620, 980]}, {"axis": "-0.63 0.57 0.53", "force_constant_eV/Å²": 19.0, "own_wavenumber_cm⁻¹": 568, "quartiles_cm⁻¹": [510, 570, 630]}, {"axis": "0.73 0.67 0.14", "force_constant_eV/Å²": 4.76, "own_wavenumber_cm⁻¹": 284, "quartiles_cm⁻¹": [200, 300, 320]}]}], "bonds_by_method_Å": {"H#2–O#3": {"r²SCAN": 0.97, "HSE06": 0.966, "PBEsol": 0.987, "RPBE": 0.977, "r²SCAN on a shifted 2×2×2 k-mesh": 0.97}, "H#2···O#9": {"r²SCAN": 2.108, "HSE06": 2.106, "PBEsol": 2.083, "RPBE": 2.09, "r²SCAN on a shifted 2×2×2 k-mesh": 2.109}, "O#1–O#4": {"r²SCAN": 1.45, "HSE06": 1.421, "PBEsol": 1.447, "RPBE": 1.462, "r²SCAN on a shifted 2×2×2 k-mesh": 1.451}}, "host_crystal": {"primitive_cell_Å": ["0.0000 5.0301 0.0000", "0.0000 0.0000 5.0588", "5.2461 0.0000 0.0000"], "supercell_matrices": {"96 sites": [[0, 0, 2], [1, 2, 0], [-2, 0, 1]]}}, "run_times": ["r²SCAN relaxation, force constants and local modes, in VASP, in the small cell (98 atoms): 2,819 s on 32 vCPUs (Intel Xeon).", "HSE06 relaxation and displacements, in VASP, in the small cell (98 atoms): 8,399 s on 32 vCPUs (AMD EPYC).", "PBEsol relaxation and displacements, in VASP, in the small cell (98 atoms): 1,251 s on 16 vCPUs (AMD EPYC).", "RPBE relaxation and displacements, in VASP, in the small cell (98 atoms): 1,485 s on 16 vCPUs (AMD EPYC).", "r²SCAN relaxation and displacements, in VASP, in the small cell, on a 2×2×2 k-mesh (98 atoms): 1,681 s on 32 vCPUs (AMD EPYC).", "r²SCAN single point at another spin, in VASP, in the small cell (98 atoms): 173 s on 32 vCPUs (Intel Xeon)."]}